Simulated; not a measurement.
{"series": "Adsorption of BuSH on metals with adsorbed O", "what_changes": "the metal, with its usual cover of O", "about": "These values are gathered from the members' own records, and the series may have further members that aren't given here. A pair of members is compared in the methods that have both. The methods disagree on it if two put it in opposite orders, each by more than any stated margin, and it's otherwise too close to tell if one is within that margin. Signs are counted likewise. A percentage is null where the mean size is within the margin. Agreement between methods doesn't show that they're right.", "quantities": [{"quantity": "adsorption energy, in eV", "methods_and_checks": ["Plane-wave PAW DFT, with one adsorbate in a periodic slab's cell. A learned potential proposed the poses, r²SCAN+rVV10 relaxed the best, and the other functionals took its lowest structure, which they relaxed again on metals and left as it was elsewhere, so another form may be lower in them. Each value is for the lowest structure found in which the adsorbate stays whole, counted from the clean slab and the free adsorbate, and is negative for binding. A member that reacted in every start, or in effect in its lowest structure, is missing. Reactions weren't searched for and no barrier was calculated, so a member with no remark on a lower product may be only metastable too. Members can also differ in their cell, as each one's coverage shows, and unlike surfaces in their slab's thickness and in how fully they're ended."], "members": [{"member": "Mo(110), with half a layer of O in threefold hollows (2×1)", "note": "0.9 per nm²; S bonded to the surface's Mo at 2.59 Å; the search also met a lower product of a reaction, at -2.54 eV in r²SCAN+rVV10; its class is unchecked against measurements", "r²SCAN+rVV10": -1.45, "rev-vdW-DF2": -1.3, "vdW-DF2": -0.96}, {"member": "Ru(0001), with a quarter layer of O in hcp hollows (2×2)", "note": "1.0 per nm²; S bonded to the surface's Ru at 2.40 Å, hydrogen-bonded; its class is unchecked against measurements", "r²SCAN+rVV10": -1.92, "rev-vdW-DF2": -1.7, "vdW-DF2": -1.24}, {"member": "W(110), with half a layer of O in threefold hollows (2×1)", "note": "0.9 per nm²; S bonded to the surface's W at 2.44 Å; the search also met a lower product of a reaction, at -2.71 eV in r²SCAN+rVV10; its class is unchecked against measurements", "r²SCAN+rVV10": -1.42, "rev-vdW-DF2": -1.24, "vdW-DF2": -0.8}, {"member": "Ir(111), with a quarter layer of O in fcc hollows (2×2)", "note": "1.0 per nm²; S bonded to the surface's Ir at 2.33 Å, hydrogen-bonded; its class is unchecked against measurements", "r²SCAN+rVV10": -2.05, "rev-vdW-DF2": -1.79, "vdW-DF2": -1.27}], "agreement": {"margin": 0.05, "all methods": {"on_each_member's_sign": {"agree": 4, "disagree": 0}, "on_each_pair's_order": {"agree": 4, "disagree": 0, "too_close_to_tell": 2}}, "rev-vdW-DF2 against r²SCAN+rVV10": {"on_each_member's_sign": {"agree": 4, "disagree": 0}, "on_each_pair's_order": {"agree": 5, "disagree": 0, "too_close_to_tell": 1}, "mean_difference": 0.202, "mean_absolute_difference_as_percent_of_the_mean_size": 11.8, "mean_absolute_difference_in_changes_between_members_as_percent_of_their_mean_size": 15.7}, "vdW-DF2 against r²SCAN+rVV10": {"on_each_member's_sign": {"agree": 4, "disagree": 0}, "on_each_pair's_order": {"agree": 4, "disagree": 0, "too_close_to_tell": 2}, "mean_difference": 0.642, "mean_absolute_difference_as_percent_of_the_mean_size": 37.6, "mean_absolute_difference_in_changes_between_members_as_percent_of_their_mean_size": 39.4}}}]}